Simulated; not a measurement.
{"material": "amorphous La₅₃Si₃₇Al₁₀ oxynitride with 8% N", "family": "silicate, aluminate and oxynitride glasses", "design": {"Al": 10, "Mg": 0, "Sr": 0, "La": 53, "Y": 0, "Sc": 0, "Ta": 0, "Ti": 0, "nitrogen": 8}, "nominal_atomic_percent": {"La": 20.23, "Si": 14.12, "Al": 3.82, "O": 56.89, "N": 4.95}, "method": "One small cell of this glass, which a learned potential quenched from the melt. r²SCAN in the DFT code relaxed the atoms without spin, in a cell whose volume the potential had set, and HSE06 was run on the result. A gap lies between a cell's highest filled and lowest empty levels at Γ, so tail and defect states count. The formation energy is from the elements' crystals and O₂ and N₂ molecules, with no correction. The quench is many orders of magnitude faster than any real melt's, and the glass has no hydrogen or pores, so a deposited film may be denser or lighter. This composition may crystallise, unmix or lose nitrogen when it is really melted.", "check_against_measurements": "None of these values has been checked against measurements.", "atoms_in_the_cell": {"Al": 3, "La": 15, "N": 4, "O": 45, "Si": 12}, "shows_crystalline_order": false, "formation_energy_ev_per_atom": -3.199, "r2scan_gap_ev": 4.209, "hse06_gap_ev": 5.188, "relaxation": {"converged": true, "steps": 7, "energy_change_ev": -0.106, "largest_force_left_ev_per_angstrom": 0.05}, "structure_from_the_learned_potential": {"cubic_cell_side_angstrom": 10.502, "positions_angstrom": {"Al": [[10.072, 6.086, 8.626], [0.73, 6.745, 4.72], [1.56, 5.184, 2.387]], "La": [[4.303, 4.317, 8.533], [3.469, 0.063, 9.554], [7.172, 8.245, 8.843], [2.206, 0.025, 3.802], [10.068, 3.107, 4.589], [7.087, 5.742, 6.053], [8.957, 5.956, 1.832], [5.076, 7.394, 2.561], [0.604, 2.224, 8.726], [9.734, 0.854, 1.597], [3.641, 7.583, 6.001], [7.388, 1.172, 9.164], [5.933, 0.879, 3.327], [3.895, 4.148, 4.706], [0.421, 9.114, 7.443]], "N": [[1.63, 3.13, 6.228], [6.922, 0.101, 5.565], [8.392, 9.578, 2.713], [6.981, 4.46, 1.719]], "O": [[8.902, 5.486, 9.884], [2.036, 5.829, 3.95], [0.012, 4.415, 2.514], [1.153, 6.704, 1.523], [3.373, 1.894, 7.852], [2.849, 4.015, 2.153], [5.659, 10.135, 9.044], [3.655, 1.717, 5.062], [8.322, 4.368, 7.614], [5.317, 4.38, 6.568], [0.872, 7.206, 9.118], [1.807, 0.373, 6.228], [0.859, 9.488, 1.846], [9.368, 1.948, 10.067], [2.764, 5.5, 6.777], [3.372, 6.08, 9.595], [5.851, 3.214, 3.825], [7.243, 7.525, 1.113], [2.669, 8.371, 0.202], [8.584, 10.096, 7.686], [7.446, 8.023, 4.662], [1.447, 8.113, 5.52], [5.981, 8.104, 6.715], [5.841, 9.53, 1.765], [8.106, 4.766, 4.126], [2.991, 8.387, 8.183], [4.65, 3.338, 0.453], [9.462, 9.677, 5.263], [0.583, 1.462, 3.35], [8.193, 2.314, 3.199], [0.214, 5.438, 5.81], [9.181, 1.682, 6.297], [2.276, 2.36, 0.019], [6.651, 1.765, 0.965], [8.065, 9.815, 0.09], [0.655, 4.709, 8.246], [2.955, 8.328, 2.756], [6.477, 5.949, 8.695], [9.834, 7.426, 3.837], [1.187, 0.061, 9.052], [3.666, 1.4, 2.095], [5.039, 6.254, 4.476], [4.984, 9.122, 4.48], [6.773, 3.615, 9.643], [9.081, 7.245, 7.751]], "Si": [[2.664, 1.752, 6.371], [1.347, 4.702, 6.754], [6.29, 3.313, 0.726], [3.281, 2.727, 1.233], [7.397, 9.14, 1.42], [8.845, 8.718, 4.062], [8.48, 0.247, 6.162], [2.482, 7.38, 9.374], [7.277, 3.688, 3.209], [7.657, 4.861, 8.978], [6.323, 9.053, 5.426], [1.797, 8.211, 1.61]]}}, "structure_relaxed_by_dft": {"cubic_cell_side_angstrom": 10.502, "positions_angstrom": {"Al": [[10.074, 6.08, 8.618], [0.71, 6.748, 4.73], [1.568, 5.219, 2.429]], "La": [[4.295, 4.336, 8.543], [3.469, 0.088, 9.572], [7.147, 8.243, 8.852], [2.194, 0.043, 3.823], [10.037, 3.08, 4.646], [7.099, 5.766, 6.05], [8.982, 5.916, 1.815], [5.097, 7.4, 2.528], [0.597, 2.249, 8.74], [9.735, 0.854, 1.587], [3.628, 7.573, 5.964], [7.384, 1.173, 9.11], [5.921, 0.881, 3.334], [3.877, 4.148, 4.692], [0.431, 9.121, 7.471]], "N": [[1.653, 3.135, 6.21], [6.94, 0.086, 5.541], [8.417, 9.588, 2.692], [7.038, 4.414, 1.696]], "O": [[8.904, 5.442, 9.866], [2.055, 5.87, 3.978], [0.028, 4.441, 2.565], [1.141, 6.728, 1.551], [3.397, 1.917, 7.867], [2.86, 4.059, 2.172], [5.651, 10.137, 9.028], [3.683, 1.707, 5.082], [8.296, 4.327, 7.584], [5.294, 4.436, 6.567], [0.856, 7.211, 9.141], [1.826, 0.379, 6.258], [0.878, 9.508, 1.864], [9.358, 1.93, 10.053], [2.748, 5.52, 6.787], [3.349, 6.096, 9.629], [5.826, 3.215, 3.777], [7.273, 7.536, 1.091], [2.666, 8.384, 0.21], [8.548, 10.016, 7.686], [7.42, 8.025, 4.619], [1.433, 8.116, 5.527], [5.977, 8.085, 6.695], [5.869, 9.528, 1.764], [8.094, 4.753, 4.116], [2.959, 8.385, 8.177], [4.66, 3.379, 0.477], [9.472, 9.652, 5.25], [0.583, 1.48, 3.371], [8.169, 2.284, 3.227], [0.2, 5.421, 5.797], [9.213, 1.609, 6.369], [2.295, 2.421, 0.025], [6.62, 1.735, 0.941], [8.066, 9.826, 0.069], [0.651, 4.711, 8.226], [2.963, 8.325, 2.776], [6.487, 5.928, 8.692], [9.809, 7.4, 3.832], [1.197, 0.088, 9.056], [3.658, 1.449, 2.116], [5.049, 6.246, 4.437], [4.968, 9.138, 4.484], [6.767, 3.595, 9.623], [9.075, 7.215, 7.731]], "Si": [[2.694, 1.753, 6.389], [1.344, 4.705, 6.74], [6.301, 3.291, 0.71], [3.286, 2.772, 1.249], [7.423, 9.145, 1.404], [8.838, 8.712, 4.043], [8.486, 0.192, 6.173], [2.467, 7.393, 9.381], [7.273, 3.67, 3.206], [7.66, 4.831, 8.953], [6.318, 9.048, 5.417], [1.812, 8.226, 1.628]]}}, "run_times": ["a learned potential's quench at 7 K/ps in LAMMPS, 4 melts to a run, 4 runs (398 to 401 atoms): 2,534 to 4,095 s each on 4 vCPUs (AMD EPYC, Intel Xeon).", "a learned potential's quench of 6 small cells in LAMMPS (81 atoms): 174 s on 4 vCPUs (Intel Xeon).", "r²SCAN relaxation, 6 runs (79 to 81 atoms): 31 to 68 s each on 16 vCPUs (AMD EPYC).", "r²SCAN single point, 6 runs (79 to 81 atoms): 7 to 14 s each on 16 vCPUs (AMD EPYC, Intel Xeon).", "HSE06 single point, 6 runs (79 to 81 atoms): 15 to 31 s each on 16 vCPUs (AMD EPYC)."]}